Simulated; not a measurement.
{"series": "Pairs of Ti on a site of Hf with a defect on a site of O in monoclinic HfO2, at the charge -2", "what_changes": "the partner", "about": "These values are gathered from the members' own records, and the series may have further members that aren't given here. A pair of members is compared in the methods that have both. The methods disagree on it if two put it in opposite orders, each by more than any stated margin, and it's otherwise too close to tell if one is within that margin. Signs are counted likewise. A percentage is null where the mean size is within the margin. Agreement between methods doesn't show that they're right.", "quantities": [{"quantity": "the relaxation volume with the Fermi level tied to the valence band's edge, in Å³", "methods_and_checks": ["Plane-wave PAW DFT, from supercells' stresses, with each method on its own lattice. Against measurements, and as a share of their mean size, HSE06 missed the volumes of 12 dopants in Si, Ge, GaAs and diamond by 20% on average, the pressure shifts of 16 levels in Si, Ge, GaAs and InP by 19%, and the traceless dipoles of 6 defects in Si and diamond by 26%, with every clear sign right. Most of those levels' shifts are largely the band's own. No other host was checked, and so no oxide or nitride."], "members": [{"member": "C on a site of O", "HSE06": 2.3, "DD-r²SCAN": 4.7, "r²SCAN": 4.2}, {"member": "S on a site of O", "HSE06": 5.5, "DD-r²SCAN": 6.2, "r²SCAN": 6.1}], "agreement": {"margin": 0.7, "all methods": {"on_each_member's_sign": {"agree": 2, "disagree": 0}, "on_each_pair's_order": {"agree": 1, "disagree": 0}}, "DD-r²SCAN against HSE06": {"on_each_member's_sign": {"agree": 2, "disagree": 0}, "on_each_pair's_order": {"agree": 1, "disagree": 0}, "mean_difference": 1.55, "mean_absolute_difference_as_percent_of_the_mean_size": 39.7, "mean_absolute_difference_in_changes_between_members_as_percent_of_their_mean_size": 53.1}, "r²SCAN against HSE06": {"on_each_member's_sign": {"agree": 2, "disagree": 0}, "on_each_pair's_order": {"agree": 1, "disagree": 0}, "mean_difference": 1.25, "mean_absolute_difference_as_percent_of_the_mean_size": 32.1, "mean_absolute_difference_in_changes_between_members_as_percent_of_their_mean_size": 40.6}}}]}